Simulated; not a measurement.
{"formula": "Hf5SnSb2", "space_group": "I4/mcm", "property": "orbital make-up of the electronic states", "method": {"name": "r²SCAN, with Löwdin's projections of the states", "program": "our DFT code", "known_error": "In our tests on 61 crystals, our DFT code and VASP agreed within 0.05 eV on a centre and 1 point on a share nine times in ten, but another choice of orbitals often changes a share by 10 to 60% of itself, and typically moves a centre by 0.1 eV, or by 0.3 for an early metal's d and 0.7 for a metal's p."}, "notes": ["Our DFT code projects the states on free atoms' orbitals, made orthogonal by Löwdin's method, and our own script averages over energy, so counts and shares are approximate.", "A shell's centre is the mean energy of the middle 80% of its filled states, over all its element's atoms, and its marks are the means around their 10% and 90% points. Its count includes its share of the bonds, so a formally empty shell has one too.", "Energies are from the Fermi level, and states are counted down to −17 eV. A shell may have gaps between its marks, so its centre is a mean and needn't be a level. Weight in a distant band can pull a mark far out, and the centre too.", "Densities of states are of both spins, and are converged to about 5%, except beside narrow peaks and in dips. Those at the Fermi level are averaged over about 0.1 eV, so beside a steep edge they take in its tail.", "The rest of the states lies in shells that aren't named, such as most elements' outer s, or in no orbital, as between the atoms. Most metals' empty p shells aren't projected on, so their neighbours' counts and shares take in part of that weight.", "These states are calculated without spin–orbit coupling, which would split Hf 5d, Sb 5p and Sn 5p."], "structure": {"cell": {"a": 11.021, "c": 5.667}, "sites": [["Hf", "4b", 0, 0.5, 0.25], ["Hf", "16k", 0.0754, 0.2242, 0], ["Sn", "4a", 0, 0, 0.25], ["Sb", "8h", 0.1653, 0.6653, 0]], "relaxed_in": "r²SCAN", "starting_structure": "a guess, made by putting other elements into another crystal's structure, and relaxing or resizing it with learned potentials"}, "values": {"filled_shells": {"Hf 5d": {"electrons_per_atom": 3.2, "centre_eV": -2.14, "lower_mark_eV": -6.3, "upper_mark_eV": -0.4}, "Sn 5s": {"electrons_per_atom": 1.2, "centre_eV": -8.74, "lower_mark_eV": -10.7, "upper_mark_eV": -4.3}, "Sn 5p": {"electrons_per_atom": 3.0, "centre_eV": -3.82, "lower_mark_eV": null, "upper_mark_eV": -1.9}, "Sb 5s": {"electrons_per_atom": 1.4, "centre_eV": -10.68, "lower_mark_eV": -11.5, "upper_mark_eV": -8.3}, "Sb 5p": {"electrons_per_atom": 3.5, "centre_eV": -4.13, "lower_mark_eV": -6.0, "upper_mark_eV": -2.5}}, "states_at_the_fermi_level_per_eV_per_atom": 0.58, "mean_states_per_eV_per_atom_in_ranges_from_the_fermi_level": {"−1.5 to 0 eV": 0.77, "−0.3 to 0 eV": 0.58, "0 to 0.3 eV": 0.81, "0 to 1.5 eV": 0.58}, "shares_at_the_fermi_level_percent": {"Hf 5d": 88, "Sb 5p": 3, "Sn 5p": 2, "Sb 5s": 1, "the rest": 7}, "states_at_the_fermi_level_per_eV_per_atom_of_its_element": {"Hf 5d": 0.81, "Sn 5s": 0.005, "Sn 5p": 0.082, "Sb 5s": 0.015, "Sb 5p": 0.064}}, "ground_state": {"method": "r²SCAN", "program": "our DFT code", "energy_above_hull_meV_per_atom": 6, "magnetic_order": "none"}, "notes_on_the_results": {"notes": ["Part of Sn 5p lies far down, among the s bands, which pull its lower mark down to −7.6 eV, so that isn't given as a value.", "Within 1.5 eV of the Fermi level the density of states, per eV and atom and averaged over about 0.1 eV, is highest (1.37) at −1.10 eV. It stays above half of that from −1.33 to −0.58 eV. Within 1.5 eV of the Fermi level it is lowest (0.42) at +0.70 eV."]}, "run_times": {"this_property": ["Our DFT code, r²SCAN single point with density of states (16 atoms, 7×7×7 k-mesh, 13×13×13 k-mesh for the density of states): 2.2 min on 16 vCPUs (Intel Xeon)."]}}